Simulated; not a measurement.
{"material": "Fm-3m CaF₂(110) on P2₁/c LaTaO₄(100)", "family": "junctions of semiconductors and insulators", "design": {"substrate": "LaTaO4", "film": "CaF2", "fit": 1}, "method": "One abrupt interface between two stoichiometric slabs in vacuum, at 0 K, with the film strained to the substrate. Each crystal was relaxed beforehand in r²SCAN+rVV10 in VASP. The learned potential PET-MAD ranked its faces and endings, and with D3 chose the arrangement, and but for a ferromagnet set the film's thinning and inner displacements and each slab's far face, which DFT holds as they are. r²SCAN+rVV10 in our DFT code (PAW, 480 eV, dipole correction) relaxed up to 6 Å on each side of the interface, and the same atoms of each slab alone, for up to three pairs of endings. The values are those of the pair with the highest work of separation less what its two cuts cost in the potential. Band edges are those of the unstrained bulk crystals in HSE06, plus any spin–orbit shift from r²SCAN in VASP, lined up by the atoms' potentials in each slab's middle, and followed to the interface along any field there.", "check_against_measurements": {"summary": "The valence offsets were compared with published measurements on 103 pairs, whatever face was measured, and the conduction offsets on 40, many of them derived from measured gaps. They were 0.91 and 0.93 eV off (root mean square). Half of the valence offsets were within 0.38 eV, but 19 missed by over 1 eV, and the worst by 3.9 eV. Sorted afterwards, those with a face that is said to be made neutral by a partly filled plane, or with a warning of a field, did no better than predicting no change, and those with a gap of over 6 eV were about 1.2 eV off. The work and the dipole are unchecked. About a fifth of the library was added after this comparison: most of its magnets, ordered alloys and semimetals, every crystal of over 24 atoms, and those with Pr, Nd or a noble gas.", "properties": {"valence offset": {"bar": "missed, with a mean error in a change of 0.92 eV, against a bar of 0.35 and 1.76 for predicting no change", "least_change_taken_as_resolved": "0.95 eV"}, "conduction offset": {"bar": "missed, with a mean error in a change of 0.70 eV, against a bar of 0.35 and 1.42 for predicting no change", "least_change_taken_as_resolved": "0.95 eV"}}}, "known_limit": "Our DFT code often warns that a k-mesh, which is shifted off Γ, lacks the crystal's symmetry. For 107 bulk crystals with that warning, the HSE06 gaps were within 0.1 eV of VASP's. Its effect on the slabs is untested.", "warnings": ["Nothing tests whether the two crystals would react, or whether this interface could be grown. Other faces, endings or oxygen contents can give very different values."], "substrate": {"formula": "LaTaO4", "space_group": "P2_1/c", "lattice_lengths_A": [7.617, 5.561, 7.799], "face": "(100)", "cells_in_the_ending": 1, "outer_planes_before_relaxing": "La₂O₂, O₂ at 0.3 Å, Ta₂O₂ at 1.6 Å, O₂ at 2.5 Å", "hse06_gap_eV": 5.0, "spin_orbit_coupling_included": true, "bare_ionisation_energy_eV": 7.08, "bare_electron_affinity_eV": 2.08}, "film": {"formula": "CaF2", "space_group": "Fm-3m", "lattice_lengths_A": [5.427, 5.427, 5.427], "face": "(110)", "cells_in_the_ending": 1, "outer_planes_before_relaxing": "CaF₂, CaF₂ at 1.9 Å", "hse06_gap_eV": 9.49, "spin_orbit_coupling_included": false, "bare_ionisation_energy_eV": 8.8, "bare_electron_affinity_eV": -0.69}, "fit": "2 cells of CaF₂(110) on 1 of LaTaO₄(100), with [001] along [010], in 43.4 Å² and 132 atoms; the film is strained by +2.5% and +1.6% in the plane and −1.8% along its normal", "values": {"valence_offset_eV": -2.48, "conduction_offset_eV": 2.02, "work_of_separation_J_per_m2": 1.73, "shortest_distance_across_A": 2.29, "interface_dipole_eV": -0.75, "alignment": "straddling (type I), with the lower conduction edge in LaTaO₄ and the higher valence edge in LaTaO₄"}, "standard_errors": {}, "definitions": {"valence_offset_eV": "The film's valence edge less the substrate's.", "conduction_offset_eV": "The film's conduction edge less the substrate's.", "work_of_separation_J_per_m2": "The energy to part the interface into two relaxed slabs, with the film still strained.", "shortest_distance_across_A": "The shortest distance between an atom of the substrate and one of the film.", "interface_dipole_eV": "How far joining raises the film's levels against the substrate's, from where a common vacuum level puts them."}, "search": ["the learned potential PET-MAD, with D3's dispersion, relaxed 32 placings, and has a work of separation of 1.84 J/m² for this one", "LaTaO₄ ends, before relaxing and in one cell of its face, in La₂O₂, O₂ at 0.3 Å, Ta₂O₂ at 1.6 Å, O₂ at 2.5 Å", "CaF₂ ends, before relaxing and in one cell of its face, in CaF₂, CaF₂ at 1.9 Å"], "other_endings": [], "bonding": "shortest distance across 2.29 Å (Ca–O, the film's atom first); contacts within 1.17 times their covalent radii and 0.7 Å of both atoms' shortest: Ca–O 9.2 per nm² at 2.29–2.54 Å, F–La 9.2 per nm² at 2.49–2.61 Å", "structure": {"cell_A": [[5.561, 0.0, 0.0], [0.0, 7.799, 0.0], [0.0, 0.0, 53.76]], "symbols": "O O La La O O Ta Ta O O O O O O O O Ta Ta O O La La O O O O La La O O Ta Ta O O O O O O O O Ta Ta O O La La O O O O La La O O Ta Ta O O O O O O O O Ta Ta O O La La O O Ca F F Ca F F Ca F F Ca F F Ca F F Ca F F Ca F F Ca F F Ca F F Ca F F Ca F F Ca F F Ca F F Ca F F Ca F F Ca F F Ca F F Ca F F Ca F F Ca F F", "substrate_atoms": 72, "positions_from_the_learned_potential_A": [[0.04, 1.83, 7.16], [2.74, 5.72, 7.16], [4.11, 3.58, 7.77], [4.24, 7.48, 7.78], [2.84, 1.55, 7.47], [5.5, 5.45, 7.47], [1.31, 1.71, 8.58], [1.47, 5.61, 8.58], [0.97, 7.57, 8.67], [1.81, 3.67, 8.68], [3.23, 6.16, 9.61], [5.11, 2.25, 9.6], [2.34, 1.47, 10.32], [0.44, 5.38, 10.32], [4.64, 0.03, 11.21], [3.71, 3.93, 11.21], [4.27, 5.82, 11.23], [4.07, 1.92, 11.22], [2.84, 6.1, 12.49], [5.51, 2.2, 12.49], [1.51, 4.0, 12.53], [1.27, 0.1, 12.53], [5.47, 5.78, 12.83], [2.87, 1.88, 12.83], [0.09, 0.25, 14.58], [2.69, 4.15, 14.58], [4.05, 2.03, 14.87], [4.29, 5.93, 14.87], [2.73, 7.74, 14.92], [0.06, 3.84, 14.92], [1.3, 0.18, 16.18], [1.48, 4.08, 16.18], [0.92, 6.01, 16.19], [1.86, 2.11, 16.19], [3.25, 4.61, 17.03], [5.09, 0.71, 17.03], [2.31, 7.71, 17.84], [0.47, 3.81, 17.84], [4.64, 6.32, 18.68], [3.7, 2.42, 18.68], [4.26, 4.35, 18.69], [4.08, 0.45, 18.69], [2.84, 4.59, 19.95], [5.51, 0.69, 19.95], [1.51, 2.49, 20.0], [1.27, 6.39, 20.0], [5.47, 4.27, 20.29], [2.87, 0.37, 20.29], [0.09, 6.54, 22.05], [2.69, 2.64, 22.05], [4.05, 0.52, 22.34], [4.29, 4.42, 22.34], [2.73, 6.23, 22.39], [0.06, 2.33, 22.39], [1.3, 6.43, 23.67], [1.49, 2.53, 23.67], [0.9, 4.51, 23.64], [1.88, 0.61, 23.65], [3.22, 3.14, 24.5], [5.12, 7.04, 24.5], [2.34, 6.18, 25.28], [0.44, 2.28, 25.28], [4.64, 4.86, 26.14], [3.7, 0.96, 26.14], [4.27, 2.93, 26.17], [4.08, 6.83, 26.17], [2.82, 3.1, 27.41], [5.53, 7.0, 27.41], [1.49, 1.06, 27.47], [1.3, 4.96, 27.47], [5.48, 2.87, 27.72], [2.86, 6.77, 27.72], [1.39, 4.93, 46.41], [2.68, 2.98, 46.6], [0.1, 2.98, 46.6], [4.17, 2.98, 44.79], [5.54, 4.93, 44.68], [2.8, 4.93, 44.68], [1.39, 4.93, 42.79], [2.77, 2.98, 42.83], [0.01, 2.98, 42.83], [4.17, 2.98, 40.94], [5.55, 4.93, 40.94], [2.79, 4.93, 40.94], [1.39, 4.93, 39.05], [2.77, 2.98, 39.05], [0.01, 2.98, 39.05], [4.17, 2.98, 37.17], [5.55, 4.93, 37.17], [2.79, 4.93, 37.17], [1.39, 4.93, 35.29], [2.77, 2.98, 35.28], [0.01, 2.98, 35.29], [4.17, 2.98, 33.43], [5.55, 4.92, 33.38], [2.79, 4.94, 33.37], [1.39, 4.93, 31.53], [2.78, 2.96, 31.52], [0.02, 3.0, 31.45], [4.17, 3.0, 29.63], [5.52, 5.01, 29.54], [2.71, 4.85, 29.6], [1.39, 1.03, 46.41], [2.68, 6.88, 46.6], [0.1, 6.88, 46.6], [4.17, 6.88, 44.79], [5.54, 1.03, 44.68], [2.8, 1.03, 44.68], [1.39, 1.03, 42.79], [2.77, 6.88, 42.83], [0.01, 6.88, 42.83], [4.17, 6.88, 40.94], [5.55, 1.03, 40.94], [2.79, 1.03, 40.94], [1.39, 1.03, 39.05], [2.77, 6.88, 39.05], [0.01, 6.88, 39.05], [4.17, 6.88, 37.17], [5.55, 1.03, 37.17], [2.79, 1.03, 37.17], [1.39, 1.03, 35.29], [2.77, 6.88, 35.28], [0.01, 6.88, 35.29], [4.18, 6.88, 33.43], [5.55, 1.04, 33.37], [2.8, 1.02, 33.38], [1.4, 1.03, 31.53], [2.77, 6.9, 31.45], [0.01, 6.86, 31.52], [4.17, 6.9, 29.63], [0.07, 0.95, 29.6], [2.83, 1.11, 29.54]], "relaxed_positions_A": [[0.04, 1.83, 7.16], [2.74, 5.72, 7.16], [4.11, 3.58, 7.77], [4.24, 7.48, 7.78], [2.84, 1.55, 7.47], [5.5, 5.45, 7.47], [1.31, 1.71, 8.58], [1.47, 5.61, 8.58], [0.97, 7.57, 8.67], [1.81, 3.67, 8.68], [3.23, 6.16, 9.61], [5.11, 2.25, 9.6], [2.34, 1.47, 10.32], [0.44, 5.38, 10.32], [4.64, 0.03, 11.21], [3.71, 3.93, 11.21], [4.27, 5.82, 11.23], [4.07, 1.92, 11.22], [2.84, 6.1, 12.49], [5.51, 2.2, 12.49], [1.51, 4.0, 12.53], [1.27, 0.1, 12.53], [5.47, 5.78, 12.83], [2.87, 1.88, 12.83], [0.09, 0.25, 14.58], [2.69, 4.15, 14.58], [4.05, 2.03, 14.87], [4.29, 5.93, 14.87], [2.73, 7.74, 14.92], [0.06, 3.84, 14.92], [1.3, 0.18, 16.18], [1.48, 4.08, 16.18], [0.92, 6.01, 16.19], [1.86, 2.11, 16.19], [3.25, 4.61, 17.03], [5.09, 0.71, 17.03], [2.31, 7.71, 17.84], [0.47, 3.81, 17.84], [4.64, 6.32, 18.68], [3.7, 2.42, 18.68], [4.26, 4.35, 18.69], [4.08, 0.45, 18.69], [2.84, 4.59, 19.95], [5.51, 0.69, 19.95], [1.51, 2.49, 20.0], [1.27, 6.39, 20.0], [5.47, 4.27, 20.29], [2.87, 0.37, 20.29], [0.09, 6.54, 22.05], [2.69, 2.64, 22.05], [4.05, 0.52, 22.34], [4.29, 4.42, 22.34], [2.73, 6.23, 22.39], [0.06, 2.33, 22.39], [1.3, 6.47, 23.65], [1.48, 2.57, 23.65], [0.91, 4.5, 23.66], [1.87, 0.6, 23.66], [3.25, 3.13, 24.5], [5.1, 7.03, 24.5], [2.31, 6.19, 25.3], [0.47, 2.28, 25.3], [4.63, 4.84, 26.14], [3.71, 0.94, 26.14], [4.27, 2.88, 26.16], [4.07, 6.78, 26.16], [2.83, 3.08, 27.42], [5.51, 6.98, 27.42], [1.5, 1.03, 27.44], [1.29, 4.93, 27.44], [5.49, 2.84, 27.72], [2.85, 6.74, 27.72], [1.39, 4.91, 46.38], [2.68, 2.96, 46.56], [0.1, 2.96, 46.57], [4.17, 2.96, 44.76], [5.54, 4.91, 44.65], [2.8, 4.91, 44.64], [1.39, 4.92, 42.76], [2.77, 2.97, 42.8], [0.01, 2.97, 42.8], [4.17, 2.97, 40.9], [5.55, 4.92, 40.9], [2.79, 4.92, 40.9], [1.39, 4.92, 39.02], [2.77, 2.97, 39.02], [0.01, 2.97, 39.02], [4.17, 2.97, 37.13], [5.55, 4.92, 37.13], [2.79, 4.92, 37.13], [1.39, 4.92, 35.25], [2.77, 2.97, 35.25], [0.01, 2.97, 35.25], [4.17, 2.97, 33.37], [5.55, 4.9, 33.38], [2.79, 4.93, 33.36], [1.39, 4.92, 31.49], [2.76, 2.94, 31.52], [0.01, 2.99, 31.45], [4.16, 2.99, 29.59], [5.53, 4.99, 29.55], [2.73, 4.84, 29.62], [1.39, 1.01, 46.38], [2.68, 6.86, 46.56], [0.1, 6.86, 46.57], [4.17, 6.86, 44.76], [5.54, 1.01, 44.65], [2.8, 1.01, 44.64], [1.39, 1.02, 42.76], [2.77, 6.86, 42.8], [0.01, 6.86, 42.8], [4.17, 6.87, 40.9], [5.55, 1.02, 40.9], [2.79, 1.02, 40.9], [1.39, 1.02, 39.02], [2.77, 6.87, 39.02], [0.01, 6.87, 39.02], [4.17, 6.87, 37.13], [5.55, 1.02, 37.13], [2.79, 1.02, 37.13], [1.39, 1.02, 35.25], [2.77, 6.87, 35.25], [0.01, 6.87, 35.25], [4.17, 6.86, 33.37], [5.55, 1.03, 33.36], [2.8, 1.0, 33.38], [1.39, 1.02, 31.49], [2.77, 6.88, 31.45], [0.02, 6.84, 31.52], [4.18, 6.89, 29.59], [0.05, 0.94, 29.62], [2.82, 1.09, 29.55]], "largest_force_eV_per_A": 0.026}, "run_times": ["structure search with the learned potential PET-MAD and D3 (132 atoms): 226 s on 16 vCPUs (AMD EPYC).", "r²SCAN+rVV10 potentials and edges of a bulk crystal in our DFT code, 2 runs (3 to 24 atoms): 8 to 9 s each on 16 vCPUs (AMD EPYC, Intel Xeon).", "HSE06 band edges of a bulk crystal in our DFT code (24 atoms): 14 s on 60 vCPUs (AMD EPYC).", "HSE06 band edges of a bulk crystal in our DFT code (3 atoms): 5 s on 16 vCPUs (Intel Xeon).", "r²SCAN+rVV10 relaxation of a slab in our DFT code, 3 runs (60 to 132 atoms): 46 to 324 s each on 16 vCPUs (AMD EPYC).", "r²SCAN+rVV10 single point of a slab in our DFT code, 3 runs (60 to 132 atoms): 21 to 133 s each on 16 vCPUs (AMD EPYC)."]}